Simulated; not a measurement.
{"subject": "Segregation of B to the Σ27 (115)[1-10] symmetric tilt boundary of Cu (fcc)", "series": ["Guests at the Σ27 (115)[1-10] symmetric tilt boundary of Cu (fcc), in which the guest changes", "B at the grain boundaries of Cu (fcc), in which the boundary changes", "B at the Σ27 (115)[1-10] symmetric tilt boundary of fcc metals, in which the host changes"], "method": "Plane-wave PAW r²SCAN, at a cutoff of 450 eV, with no spin–orbit coupling, zero-point energy or entropy. The periodic cell has 216 sites and one guest for every 1.00 nm² of the boundary, 7.6 Å from its images. Its size is fixed, and its second boundary, whose atoms are held, is 12.5 Å away. The learned potential PET-MAD proposed forms at the boundary from 68 starts. r²SCAN relaxed 7 of those forms, mostly the likeliest to be lowest. The perfect crystal, in a cell of 108 sites, was searched likewise. The starts had the guest both on sites and in holes, and an atom that it replaces goes to the perfect crystal. A guest beside a vacancy wasn't tried, and a large one may lie lower there. Relaxations ran to 0.015 eV/Å, looser than the program's default, on 3 k-points with a Gaussian smearing of 0.25 eV. Each energy is a single point on 24 k-points, at a smearing of 0.15 eV, with a search for lower electronic states, extrapolated to no smearing. In those the program solves a few k-points and interpolates to the rest, which isn't its default, and the search's trials take a coarser mesh. The other cells' meshes are about as dense. The other methods are such single points on r²SCAN's lowest structures, scaled to their own volume of Cu: PBEsol (360 eV, lengths × 0.9964) and RPBE (360 eV, lengths × 1.0269). Neighbours are an element's atoms up to 1.25 times as far as its nearest. A segregation energy is a form's energy less that of the guest's lowest form in the perfect crystal, so a negative one means that the boundary binds it. Whether the guest would dissolve or precipitate isn't tested.", "known_errors": "In our tests on 14 cases in metals, twice the area moved the lowest segregation energy by 0.04 eV on average (6% of the mean size, and at most 0.20 eV), and the change in the work of separation by 0.05 eV on average (5% of the mean size, and at most 0.39 eV). Harder searches on other potentials found a form over 0.05 eV lower, in the bulk or at the boundary, in none of 40 random cases, and on the faces in 1 of 40.", "lab_check": "This sort missed its lab check, of segregation energies in metals. Differences between guests' enthalpies in one metal were off by 0.43 eV, or 139% of their measured size. The median of three of our higher-energy boundaries stood for a polycrystal. Ours is the lowest site's energy at 0 K, while a measurement is made hot, and averages over many sites.", "clean_boundary": {"method": "r²SCAN", "crystal": "fcc", "sigma": 27, "disorientation_deg": 31.59, "energy_J_m2": 0.767, "excess_volume_A": 0.1, "work_of_separation_J_m2": 3.08, "roomiest_hole_radius_A": 1.9, "roomiest_hole_radius_in_the_bulk_A": 1.79, "repeat_in_coincidence_cells": 2, "found_by": "A search of 4,129 trials on interatomic potentials, ranked by the learned PET-MAD, varied the grains' slide, the boundary's number of atoms and its repeat, at the crystal's composition. r²SCAN relaxed the lowest candidates, and this is the lowest of those that ended soundly, or the simplest that ties with it. Another form lies within 3% of its energy."}, "in_the_perfect_crystal": [{"form": "interstitial", "r²SCAN": {"nearest_site_of_the_clean_cell_A": 1.79, "guest_to_neighbours_A": {"Cu": [1.94, 1.94, 1.94, 1.94, 1.94, 1.94]}, "guest_Voronoi_volume_A3": 7.3, "largest_move_of_the_host_A": 0.15, "guest_Bader_charge_e": -0.25}}, {"form": "in place of Cu", "r²SCAN": {"site_without_the_guest": {"neighbours": "12 Cu at a mean 2.53 Å", "Voronoi_volume_A3": 11.4}, "guest_to_neighbours_A": {"Cu": [2.45, 2.45, 2.45, 2.46, 2.46, 2.46, 2.47, 2.47, 2.47, 2.47, 2.47, 2.48]}, "guest_Voronoi_volume_A3": 10.6, "largest_move_of_the_host_A": 0.07, "guest_Bader_charge_e": -0.37, "above_the_lowest_eV": 0.14}}], "at_the_boundary": [{"form": "interstitial, 2.7 Å from the plane", "such_places_per_nm2": 6.02, "r²SCAN": {"nearest_site_of_the_clean_cell_A": 1.85, "guest_to_neighbours_A": {"Cu": [2.0, 2.0, 2.02, 2.02, 2.02, 2.02, 2.31, 2.35]}, "guest_Voronoi_volume_A3": 7.3, "largest_move_of_the_host_A": 0.16, "guest_Bader_charge_e": -0.33, "segregation_energy_eV": -1.01}}, {"form": "interstitial, on the plane", "such_places_per_nm2": 6.02, "r²SCAN": {"nearest_site_of_the_clean_cell_A": 1.36, "guest_to_neighbours_A": {"Cu": [2.0, 2.02, 2.03, 2.12, 2.12, 2.15, 2.16]}, "guest_Voronoi_volume_A3": 8.1, "largest_move_of_the_host_A": 0.67, "guest_Bader_charge_e": -0.31, "segregation_energy_eV": -0.96}}, {"form": "interstitial, 1.6 Å from the plane", "such_places_per_nm2": 12.04, "r²SCAN": {"nearest_site_of_the_clean_cell_A": 1.55, "guest_to_neighbours_A": {"Cu": [1.96, 1.98, 1.99, 2.02, 2.1, 2.17, 2.32]}, "guest_Voronoi_volume_A3": 8.1, "largest_move_of_the_host_A": 0.44, "guest_Bader_charge_e": -0.29, "segregation_energy_eV": -0.65}}, {"form": "interstitial, 3.5 Å from the plane", "such_places_per_nm2": 6.02, "r²SCAN": {"nearest_site_of_the_clean_cell_A": 1.74, "guest_to_neighbours_A": {"Cu": [1.96, 1.98, 1.98, 1.98, 2.01, 2.01]}, "guest_Voronoi_volume_A3": 7.9, "largest_move_of_the_host_A": 0.25, "guest_Bader_charge_e": -0.28, "segregation_energy_eV": -0.52}}, {"form": "interstitial, 2.9 Å from the plane", "such_places_per_nm2": 6.02, "r²SCAN": {"nearest_site_of_the_clean_cell_A": 1.73, "guest_to_neighbours_A": {"Cu": [1.96, 1.96, 1.97, 1.99, 1.99, 2.02]}, "guest_Voronoi_volume_A3": 7.8, "largest_move_of_the_host_A": 0.25, "guest_Bader_charge_e": -0.28, "segregation_energy_eV": -0.5}}, {"form": "in place of Cu, 0.7 Å from the plane", "such_places_per_nm2": 6.02, "r²SCAN": {"site_without_the_guest": {"neighbours": "12 Cu at a mean 2.53 Å", "Voronoi_volume_A3": 11.3}, "guest_to_neighbours_A": {"Cu": [2.23, 2.27, 2.27, 2.3, 2.31, 2.41, 2.42, 2.42, 2.46, 2.54, 2.55]}, "guest_Voronoi_volume_A3": 9.7, "largest_move_of_the_host_A": 0.32, "guest_Bader_charge_e": -0.37, "segregation_energy_eV": -0.37}}], "lowest_form": {"segregation_energy_eV": {"r²SCAN": -1.01, "PBEsol": -1.04, "RPBE": -0.83}, "agreement": "The methods agree on the sign. In r²SCAN, PBEsol and RPBE the boundary binds the guest. They span 0.21 eV, or 20% of the largest."}, "cohesion": {"method": "The cell is parted at the weakest cut that was found for the clean boundary (others may be as weak) by 13 Å of vacuum, with a dipole correction, and relaxed. The change in the work of separation is the guest's energy on the faces less that in its lowest form at the boundary (Rice and Wang's measure), so a positive one strengthens it and a negative one embrittles it. This is ideal brittle parting, with no plasticity, and it matters only as far as the guest gathers there. r²SCAN relaxed 4 of the potential's forms on the faces.", "lab_check": "This sort passed its lab check, of the sign of a guest's effect on cohesion in metals. Most of those measurements are loose, and the size of the change is unchecked.", "with_the_guest_in_its_lowest_form_on_or_just_under_either_face": {"form": "added, 2.0 Å beneath the outermost plane of a face", "r²SCAN": {"guest_to_neighbours_A": {"Cu": [1.95, 1.96, 2.07, 2.07, 2.09, 2.09, 2.32, 2.34]}, "guest_Voronoi_volume_A3": 7.6, "largest_move_of_the_host_A": 0.29, "guest_Bader_charge_e": -0.3, "change_in_work_function_eV": 0.0, "segregation_energy_eV": -1.02}, "change_in_work_of_separation_eV_per_guest": {"r²SCAN": -0.01, "PBEsol": -0.02, "RPBE": 0.04}, "at_this_coverage": {"r²SCAN": {"J_m2": 0.0, "percent_of_the_clean_work": -0.1}}, "agreement": "In r²SCAN, PBEsol and RPBE the value is within 0.05 eV of zero."}, "with_the_guest_left_where_that_cut_finds_it": "the same form"}, "structure": {"about": "The lowest form at the boundary, relaxed in r²SCAN, in Å, from the guest outwards. The boundary is normal to z.", "cell": [[7.585, 0.0, 0.0], [0.0, 13.138, 0.0], [0.0, 0.0, 24.966]], "atoms": "B 0.00 0.00 0.00; Cu 1.36 -0.48 1.39; Cu -1.36 -0.48 1.39; Cu -1.35 1.43 -0.43; Cu 1.35 1.43 -0.43; Cu 1.35 -0.94 -1.17; Cu -1.35 -0.95 -1.17; Cu 0.00 1.58 1.68; Cu 0.00 -2.32 0.39; Cu 0.00 0.71 -2.44; Cu 2.55 1.65 1.74; Cu -2.55 1.65 1.74; Cu 0.00 -1.81 3.02; Cu 2.55 -2.41 0.40; Cu -2.55 -2.41 0.40; Cu 0.01 3.24 -1.48; Cu 0.01 -1.71 -3.14; Cu -2.54 0.72 -2.53; Cu 2.55 0.72 -2.52; Cu -1.26 -3.34 -1.56; Cu 1.27 -3.34 -1.56; Cu -1.26 3.65 0.66; Cu 1.27 3.65 0.66; Cu -1.26 0.26 3.74; Cu 1.27 0.26 3.74; Cu 3.79 -0.46 1.31; Cu 3.79 1.39 -0.42; Cu -3.79 -0.92 -1.14; Cu -2.55 -1.83 3.02; Cu 2.55 -1.83 3.02; Cu -2.53 3.25 -1.50; Cu 2.55 3.25 -1.50; Cu -2.53 -1.71 -3.17; Cu 1.25 -3.74 1.96; Cu -1.26 -3.74 1.96; Cu 2.55 -1.70 -3.16; Cu -1.25 2.49 -3.55; Cu 1.27 2.49 -3.55; Cu 1.25 2.81 3.39; Cu -1.26 2.81 3.39; Cu -1.25 -0.04 -4.56; Cu 1.27 -0.04 -4.56; Cu 0.00 -4.86 0.05; Cu -3.79 -3.33 -1.57; Cu -3.79 3.64 0.65; Cu -3.79 0.27 3.69; Cu 0.00 4.78 2.41; Cu 0.01 -4.09 -3.57; Cu -2.53 -4.89 0.05; Cu 2.53 -4.89 0.05; Cu 0.00 1.69 5.33; Cu 3.79 -3.77 1.97; Cu 0.01 5.69 -0.32; Cu -1.26 -2.94 4.78; Cu 1.26 -2.94 4.78; Cu -3.78 2.51 -3.57; Cu -1.25 5.02 -2.57; Cu 1.27 5.02 -2.57; Cu 0.01 -0.90 5.72; Cu 3.79 2.83 3.43; Cu -1.25 -2.40 -5.21; Cu 1.28 -2.40 -5.21; Cu 0.02 1.77 -5.62; Cu -2.53 4.78 2.42; Cu 2.53 4.78 2.42; Cu -3.78 -0.05 -4.60; Cu -2.52 -4.08 -3.57; Cu 2.54 -4.08 -3.57; Cu 0.00 -4.91 3.65; Cu -2.53 1.69 5.33; Cu 2.53 1.69 5.33; Cu -1.25 -5.77 -1.92; Cu 1.27 -5.77 -1.92; Cu -2.52 5.68 -0.33; Cu 2.54 5.67 -0.34; Cu 0.02 4.25 -4.64; Cu -2.53 -0.90 5.71; Cu 2.54 -0.90 5.71; Cu -2.51 1.77 -5.62; Cu 2.54 1.77 -5.62; Cu -0.01 4.18 4.97; Cu 2.52 -4.91 3.66; Cu -2.53 -4.91 3.66; Cu -1.26 -6.30 1.68; Cu 1.27 -6.30 1.68; Cu -2.51 4.26 -4.64; Cu -3.79 -2.95 4.79; Cu 2.54 4.26 -4.64; Cu -3.78 5.04 -2.58; Cu 0.02 -0.70 -6.80; Cu -3.78 -2.41 -5.22; Cu 2.51 4.19 4.97; Cu -2.53 4.19 4.97; Cu -3.79 -5.76 -1.93; Cu -2.51 -0.70 -6.80; Cu 2.54 -0.70 -6.81; Cu -1.25 0.80 7.30; Cu 1.28 0.80 7.30; Cu 1.26 6.14 4.08; Cu -1.26 6.14 4.08; Cu -1.25 -4.83 -5.57; Cu 1.28 -4.83 -5.57; Cu -3.79 -6.31 1.68; Cu 0.02 -6.46 -4.00; Cu 0.00 -3.38 6.90; Cu -1.24 3.60 -6.71; Cu 1.28 3.59 -6.71; Cu -1.26 3.24 6.92; Cu 1.27 3.23 6.92; Cu 1.26 -5.20 5.79; Cu -1.27 -5.20 5.79; Cu 0.02 -3.29 -7.17; Cu -1.25 1.34 -7.76; Cu 1.28 1.34 -7.76; Cu -2.51 -6.46 -4.00; Cu 2.54 -6.46 -4.00; Cu -2.52 -3.39 6.91; Cu 2.53 -3.39 6.91; Cu -1.25 -1.56 7.93; Cu 1.28 -1.56 7.93; Cu -3.78 0.80 7.30; Cu -2.51 -3.29 -7.18; Cu -3.79 6.13 4.08; Cu -3.77 -4.84 -5.57; Cu 2.55 -3.30 -7.18; Cu -1.24 5.89 -5.99; Cu -3.77 3.59 -6.71; Cu 1.29 5.89 -5.99; Cu -3.79 3.23 6.92; Cu 3.79 -5.21 5.79; Cu 1.26 5.64 6.50; Cu -1.27 5.64 6.50; Cu -3.77 1.34 -7.76; Cu -3.78 -1.56 7.93; Cu -1.24 -1.88 -8.80; Cu 1.28 -1.88 -8.80; Cu -3.77 5.89 -5.99; Cu 0.01 2.48 8.93; Cu 0.02 0.10 9.36; Cu 3.79 5.63 6.50; Cu 0.02 3.33 -8.84; Cu 0.02 -5.79 -7.52; Cu 0.02 0.18 -9.52; Cu -2.52 2.48 8.93; Cu 2.54 2.48 8.93; Cu -2.51 0.10 9.36; Cu 2.55 0.10 9.36; Cu -3.77 -1.88 -8.80; Cu -2.51 3.33 -8.84; Cu 2.55 3.33 -8.84; Cu 0.00 4.86 8.50; Cu 0.00 -5.86 7.86; Cu -2.51 -5.79 -7.52; Cu 2.55 -5.79 -7.52; Cu -2.51 0.18 -9.52; Cu 2.55 0.18 -9.52; Cu -1.25 -4.11 8.96; Cu 1.27 -4.11 8.96; Cu -1.24 5.41 -8.40; Cu 1.28 5.41 -8.40; Cu -2.53 4.86 8.50; Cu 2.53 4.86 8.50; Cu -2.53 -5.87 7.86; Cu 2.53 -5.87 7.86; Cu -1.24 -4.44 -9.08; Cu 1.28 -4.44 -9.08; Cu 0.02 -2.32 10.00; Cu -3.78 -4.11 8.96; Cu -2.51 -2.32 10.00; Cu 2.55 -2.32 10.00; Cu -3.77 5.41 -8.40; Cu -3.77 -4.44 -9.08; Cu -1.24 2.13 -10.52; Cu 1.28 2.13 -10.52; Cu -1.25 1.73 10.93; Cu 1.28 1.73 10.93; Cu 0.02 -3.24 -10.76; Cu -1.24 -1.16 -11.20; Cu 1.28 -1.16 -11.20; Cu -3.77 2.13 -10.52; Cu -1.25 4.16 10.57; Cu 1.28 4.16 10.57; Cu -1.24 -0.68 11.35; Cu 1.29 -0.68 11.35; Cu -2.51 -3.24 -10.76; Cu 2.55 -3.24 -10.76; Cu -3.77 1.73 10.93; Cu -1.24 4.69 -10.81; Cu 1.28 4.69 -10.81; Cu -3.77 -1.16 -11.20; Cu 0.02 -6.39 -10.08; Cu -1.26 6.52 9.94; Cu 1.27 6.52 9.94; Cu -3.78 4.16 10.57; Cu -3.77 -0.68 11.35; Cu 0.01 -4.82 11.01; Cu 0.02 0.78 -12.09; Cu -2.51 -6.39 -10.08; Cu 2.55 -6.39 -10.08; Cu -2.52 -4.82 11.01; Cu 2.54 -4.82 11.01; Cu -3.77 4.69 -10.81; Cu -2.50 0.78 -12.09; Cu 2.55 0.78 -12.09; Cu -3.79 6.52 9.94; Cu -1.24 -2.98 12.08; Cu 1.28 -2.98 12.08; Cu 0.02 3.27 -12.43; Cu -1.25 -5.23 -11.83; Cu 1.28 -5.23 -11.83; Cu -3.77 -2.98 12.08; Cu -2.51 3.27 -12.43; Cu 2.55 3.27 -12.43; Cu -3.77 -5.23 -11.83; Cu 0.01 5.86 12.17; Cu -2.52 5.86 12.17; Cu 2.54 5.86 12.17"}, "run_times": ["relaxations with the learned potential PET-MAD, which propose the guest's sites, 4 runs (108 to 216 atoms): 211 to 660 s each on 16 vCPUs (AMD EPYC, Intel Xeon).", "r²SCAN relaxation, 5 runs (108 to 109 atoms): 95 to 264 s each on 8 vCPUs (AMD EPYC).", "r²SCAN single point, with a search for lower electronic states, in the DFT code (108 atoms): 354 s on 16 vCPUs (AMD EPYC).", "r²SCAN single point, with a search for lower electronic states, in the DFT code (109 atoms): 45 s on one H200.", "r²SCAN single point, with a search for lower electronic states, in the DFT code, 10 runs (108 to 217 atoms): 37 to 95 s each on one H100.", "PBEsol stresses of the perfect crystal, for its lattice, in the DFT code (1 atoms): 4 s on 16 vCPUs (AMD EPYC).", "PBEsol single point, with a search for lower electronic states, in the DFT code, 2 runs (108 to 109 atoms): 319 to 553 s each on 8 vCPUs (AMD EPYC).", "RPBE stresses of the perfect crystal, for its lattice, in the DFT code (1 atoms): 5 s on 16 vCPUs (AMD EPYC).", "RPBE single point, with a search for lower electronic states, in the DFT code, 2 runs (108 to 109 atoms): 466 to 573 s each on 8 vCPUs (AMD EPYC).", "r²SCAN relaxation, 10 runs (216 to 217 atoms): 172 to 525 s each on 16 vCPUs (AMD EPYC, AMD EPYC 9755, Intel Xeon, Intel Xeon 6975P-C, Intel Xeon Platinum 8488C).", "r²SCAN relaxation, 10 runs (215 to 217 atoms): 13 to 22 s each on one H100.", "PBEsol single point, with a search for lower electronic states, in the DFT code, 3 runs (216 to 217 atoms): 30 to 41 s each on one H100.", "PBEsol single point, with a search for lower electronic states, in the DFT code (216 atoms): 695 s on 16 vCPUs (AMD EPYC).", "RPBE single point, with a search for lower electronic states, in the DFT code, 3 runs (216 to 217 atoms): 34 to 41 s each on one H100.", "RPBE single point, with a search for lower electronic states, in the DFT code (216 atoms): 2,165 s on 16 vCPUs (Intel Xeon).", "r²SCAN single point, with a search for lower electronic states, in the DFT code (216 atoms): 1,281 s on 32 vCPUs (AMD EPYC)."]}